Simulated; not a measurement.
{"reaction": "Si(CH3)3(N(CH3)2) + OH → Si(CH2)(CH3)2(N(CH3)2) + H2O", "what": "Abstraction in the gas: OH takes H from C.", "about": "One reaction of two uncharged molecules in the gas. The first is a precursor for atomic layer or chemical vapour deposition, a fragment of one or the product of its earlier exchanges, and the other a co-reactant, etchant, by-product or radical that it may meet. Such reactions run where doses overlap, and are only analogues of those on a surface. The reaction was listed by rule, so the same pair may react faster in another way, and its molecules may never have been made. Each is taken as a monomer, though some, such as BH3 and many of Al's, dimerise. Formulas show which atoms are joined, and no multiple bonds.", "method": {"program": "PySCF 2.15.1, in Gaussian basis sets with density fitting. Elements beyond Kr have scalar-relativistic core potentials, and lighter ones no relativity.", "search": "The learned potential OrbMol-v2 searched each molecule's shapes, conformers and spins. It sought the path from random guesses with the bonds half made, and by drawing the free molecules together, and followed each saddle down on both sides. Isomers of one complex are taken to interconvert freely.", "structures": "The lowest few forms of each molecule and the lowest path's saddles were relaxed in ωB97X-D3(BJ), in def2-TZVP with def2-SVP on C and H. So were that path's intermediates, and the reactants' complex and the deepest one where the potential binds them by over 34 kJ/mol, in one whole spin. That functional also gave the harmonic vibrations (by finite differences), the dipoles, the Mayer bond orders and the Hirshfeld charges, whose free atoms are spherical, spin-restricted Hartree–Fock ones.", "energies": "Single points on those structures in def2-TZVPD, with no counterpoise correction. ωB97M-V is the main method, and each molecule has the spin that is lowest in it. Open shells are unrestricted, and so is a singlet saddle, pair's complex or molecule with a partly filled d shell, where ωB97X-D3(BJ) finds that lower. Those states were tested for stability only in that functional, from which the others start. The d⁰ molecules of Cr, Ru and Os were tested too, unless a doubt says otherwise, but are taken as open shells only where all four functionals prefer that by 8 kJ/mol or more, since exact exchange favours it. Other singlet molecules are restricted and untested. r²SCAN has no exact exchange, and usually puts barriers too low. Spin–orbit coupling is left out, but for the levels of free O, OH and halogen atoms, which are from separate first-order PBE0 runs in our DFT code.", "CCSD(T)": "On restricted Hartree–Fock orbitals with a frozen core, in def2-TZVPP, plus MP2's change on going to def2-QZVPP. It isn't extrapolated to a complete basis. Transition metals' outer s and p shells, and the d shells of Ga to Br and In to I, are correlated in these valence bases with no counterpoise correction, which overbinds their saddles and complexes (by up to 26 kJ/mol, or 39%, in a few tests in MP2).", "thermal_terms": "Ideal gases at 1 bar, of rigid rotors with unscaled harmonic vibrations, each in one conformer. The entropy of modes under about 100 cm⁻¹ is damped by Grimme's formula. All the methods share these terms.", "rates": "Transition-state theory from the free reactants over each saddle, with Eckart's tunnelling. That is in series with their meeting, as hard spheres 5 Å across, and with the products' parting, by detailed balance with such a meeting (or for a single product, with its falling apart at kT/h). They're forward rates, in the limit of high pressure, with any complex in a steady state. An error of 10 kJ/mol changes one eightfold at 300 °C. The shared entropies' error can be tenfold too, and isn't in the spread."}, "known_errors": ["Against measurements on small molecules, ωB97M-V missed three of our five marks. Its reaction enthalpies are off by 7 kJ/mol on average (8%) in 27 cases with no transition metal, which passed, and by 20 (24%) in 14 with one, which missed. Its 16 rates of abstraction are off threefold on average, which passed. Its 12 other rates are off twentyfold, and their changes between like cases by 106%, which missed. The worst are its only two of transition metals: Ti(NMe2)4 with NH3 is ten million times too slow, for no known reason, and Fe(CO)4 with H2, which changes spin, 20,000 times too fast. Its 20 activation energies are off by 7 kJ/mol (42%), which missed. In that order CCSD(T), which lacks that Ti case, is off by 6%, 16%, elevenfold, eightfold and 21%. Four more cases have no calculated rate. Nearly all the rates are of silanes and germanes, and none is of Mo, W, Ru, Rh or Ir, nor of an exchange between centres, a silylation, an addition to an oxo or a transfer of O.", "In 47 random cases with a rate, most of them small, a separate search from other random starts gave one over ten times higher in 1 (2%), by 300,000 times, and over ten times lower in 2.", "DFT refines only the potential's lowest saddle for a stage, unless that fails. "], "molecules": {"Si(CH3)3(N(CH3)2)": {"spin": "singlet", "reacting_bonds": ["C–H 1.10 Å, order 0.92"], "charges_e": ["C -0.24"], "dipole_D": 0.31, "symmetry_number": 1}, "OH": {"spin": "doublet", "dipole_D": 1.75, "symmetry_number": 1}, "Si(CH2)(CH3)2(N(CH3)2)": {"spin": "doublet", "dipole_D": 0.34, "symmetry_number": 1}, "H2O": {"spin": "singlet", "reacting_bonds": ["O–H 0.96 Å, order 1.00"], "dipole_D": 2.05, "symmetry_number": 2}}, "reaction_enthalpy_at_298_K_kJ_mol": {"ωB97M-V": -66.0, "PW6B95-D3(BJ)": -66.4, "PBE0-D3(BJ)": -68.0, "r²SCAN-D4": -75.1, "CCSD(T)": -73.5, "range": "9.1 kJ/mol, 13% of their mean size", "signs": "agree"}, "of_which_zero_point_kJ_mol": -2.2, "reaction_entropy_at_298_K_J_mol_K": 12.7, "ωB97M-V_reaction_free_energy_at_1_bar_kJ_mol": {"100 °C": -70.6, "200 °C": -71.7, "300 °C": -72.9, "400 °C": -74.0}, "paths": [{"whole_spin": "doublet", "tries": 224, "path": "The lowest found. A lower one may exist.", "stages": [{"saddle_between": "the reactants' complex and the products' complex, by descents on the potential, whose saddle is like this one", "imaginary_mode_cm-1": "1340i", "enthalpy_over_the_free_reactants_at_298_K_kJ_mol": {"ωB97M-V": -7.3, "PW6B95-D3(BJ)": -15.0, "PBE0-D3(BJ)": -21.8, "r²SCAN-D4": -33.7, "range": "26.4 kJ/mol, 136% of their mean size", "signs": "agree"}, "of_which_zero_point_kJ_mol": -2.9, "entropy_at_298_K_J_mol_K": -148.4, "parting": ["C–H 1.24 Å, order 0.62"], "forming": ["O–H 1.29 Å, order 0.40"], "charge_on_the_first_reactants_atoms_e": 0.14, "spin_on_them": 0.4, "structure_Å": "C 0.00 0.00 0.00; H 0.52 0.75 0.62; H 0.69 -0.33 -0.80; H -0.21 -0.87 0.64; N -1.24 0.55 -0.52; C -2.00 -0.45 -1.28; H -2.24 -1.32 -0.64; H -2.95 -0.02 -1.62; H -1.45 -0.82 -2.16; Si -1.25 2.18 -1.15; C -3.04 2.73 -1.15; H -3.20 3.81 -1.10; H -3.71 2.28 -1.90; H -3.47 2.31 -0.07; C -0.28 3.27 0.00; H 0.80 3.05 -0.01; H -0.40 4.33 -0.30; H -0.65 3.18 1.04; C -0.54 2.26 -2.88; H -1.11 1.63 -3.58; H -0.57 3.29 -3.27; H 0.50 1.92 -2.89; O -3.60 1.64 1.03; H -2.80 1.09 0.87"}], "lowest_complexes_found": [{"what": "the reactants' complex", "enthalpy_over_the_free_reactants_at_298_K_kJ_mol": {"ωB97M-V": -33.4, "PW6B95-D3(BJ)": -41.5, "PBE0-D3(BJ)": -40.0, "r²SCAN-D4": -57.3, "range": "23.9 kJ/mol, 56% of their mean size", "signs": "agree"}, "entropy_at_298_K_J_mol_K": -127.6, "parting": ["C–H 1.10 Å, order 0.92"], "forming": ["O–H 2.60 Å, order 0.00"], "other_bonds_between_the_two": ["N–O 2.21 Å, order 0.33"], "charge_on_the_first_reactants_atoms_e": 0.16, "spin_on_them": 0.31}]}], "rates": {"°C": [100, 200, 300, 400], "log10_rate_constant_cm3_per_molecule_and_s": {"ωB97M-V": [-13.2, -13.2, -13.2, -13.2], "PW6B95-D3(BJ)": [-12.1, -12.4, -12.5, -12.6], "PBE0-D3(BJ)": [-11.1, -11.6, -11.9, -12.1], "r²SCAN-D4": [-9.7, -10.3, -10.8, -11.1], "range": [3.5, 2.9, 2.4, 2.1]}, "ωB97M-V_log10_chance_per_collision": [-3.9, -4.0, -4.1, -4.1], "ωB97M-V_limited_at_300_°C_by": "a saddle", "ωB97M-V_tunnelling_factor_at_the_highest_saddle": [1.0, 1.0, 1.0, 1.0]}, "run_times": ["search over shapes, conformers and spins, with the learned potential OrbMol-v2, 4 runs (2 to 22 atoms): 9 to 75 s each on 4 vCPUs (AMD EPYC, Intel Xeon).", "ωB97X-D3(BJ) relaxations and vibrations, and single points in four functionals, in PySCF, 2 runs (21 to 22 atoms): 660 to 1,095 s each on 8 vCPUs (AMD EPYC).", "ωB97X-D3(BJ) relaxations and vibrations, and single points in four functionals, in PySCF, 2 runs (2 to 3 atoms): 7 to 18 s each on 4 vCPUs (AMD EPYC).", "search for a reaction's path, with the learned potential OrbMol-v2, 2 runs (24 atoms): 389 to 756 s each on 16 vCPUs (AMD EPYC, Intel Xeon).", "ωB97X-D3(BJ) saddle search and vibrations, and single points in four functionals, in PySCF (24 atoms): 2,640 s on 8 vCPUs (AMD EPYC).", "ωB97X-D3(BJ) relaxation of a complex, its vibrations, and single points in four functionals, in PySCF (24 atoms): 2,988 s on 8 vCPUs (AMD EPYC).", "CCSD(T) in a triple-zeta basis, and MP2 in that and a quadruple-zeta one, in PySCF, 2 runs (21 to 22 atoms): 2,165 to 10,765 s each on 32 vCPUs (AMD EPYC).", "CCSD(T) in a triple-zeta basis, and MP2 in that and a quadruple-zeta one, in PySCF, 2 runs (2 to 3 atoms): 5 s each on 4 vCPUs (AMD EPYC)."]}